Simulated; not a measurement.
{"property": "local vibrational modes of a defect", "host": "fluorite CaF₂", "formula": "CaF2", "defect": "O on a site of F paired with an interstitial F", "symbol": "O_F–F_i", "charge": "0", "space_group_of_the_host": "Fm-3m", "series": ["Local modes of O on a site of F paired with another defect, in fluorite CaF₂", "Local modes of O_F–F_i in fluorite CaF₂, by charge", "Local modes of O_F–F_i(0) across hosts"], "method": "Every value is calculated by DFT, and not measured, in the plane-wave PAW program VASP 6.6.1, and is in the meta-GGA r²SCAN unless it's under another method's name. The cell has 72 sites, on the lattice of r²SCAN in our DFT code, with one mean-value k-point, a cutoff of 500 eV and the PAW files Ca_sv_GW, F_GW_new and O_GW_new. Each run began with a rough one in PBEsol. The form and spin that it starts from were the lowest at this charge in HSE06, in a search of many sites, shapes and spins in our DFT code, on an earlier build, in which this charge is stable for some Fermi levels. That leaves out states whose carrier spreads into the host's bands. Such a search misses a lower form in about 4% of cases. r²SCAN relaxed that start, and moved each light atom (F#2 and O#1) by ±0.02 Å along three axes. The other force constants began as the perfect supercell's in r²SCAN, with guessed springs for new bonds. Those that a local mode needs were then calculated, by further moves along it, until at least 95% of it lay along calculated moves. That analysis is by our own code. To compare methods, the screened hybrid HSE06 and the GGAs PBEsol and RPBE were each set to relax the defect in that cell, and to move it there along the highest of those modes, up to three (only the highest of a degenerate set), allowing for a small change in their shape. All keep that one lattice. Each method's own would change its values. There is no dispersion term, spin–orbit coupling, temperature or zero-point expansion of the lattice.", "lab_check": "For modes of heavier atoms, r²SCAN passed a check against 45 measured lines in semiconductors, with none in an oxide. It found no mode for one. Its harmonic values of the rest were 2.0% off on average and 9% at worst, and its changes between defects in one host were 8% off, with the right sign in 269 of the 270 that were over 3%. HSE06 was about 2% off, and PBEsol and RPBE 3 to 4% too low. Over both H and heavier atoms, 45 isotope shifts were 4.6% off. Most of the measured lines were read in abstracts, reviews and tables, and no mode in a gap of the host's bands was among them.", "known_error": "In 95 defects in oxides, nitrides and other crystals with wide gaps, a cell of about twice this size changed local modes by 0.5% on average and 2.6% at most, but for one that relaxed otherwise. A 2×2×2 k-mesh changed those of about 120 defects by 0.2% on average and 3% at most. Harder PAW files at 950 eV changed 115 defects' modes by 0.5% on average and 7% at most. Moving every atom changed three defects' by at most 0.2%. A mode near a band's edge can count as local in one cell and not in another, and one can be missed if it's weakly localised, above all in a gap, or if it lies mostly on a displaced neighbour. Under 1,000 cm⁻¹ HSE06's values, which come from its forces, are now and then rough. ", "definitions": "A local mode here lies outside the perfect crystal's phonon bands (over 1% above their top, or in a gap and 2.5% clear of them), and has at least 30% of its kinetic energy on the light atoms and their neighbours. The defect's other atoms may have modes of their own, which are given apart, and only where they were calculated and lie over 2% above the bands. The point group is that of the atoms within about 3 Å of the defect, to 0.05 Å. Modes that it makes degenerate are given as one, at their mean, since the cell's shape and its k-points can split them, and can lower the point group too. Wavenumbers are harmonic unless they're called anharmonic, and are for each element's commonest isotope. Whether a mode shows in infrared absorption or Raman scattering isn't calculated. A light atom's force constants and own wavenumbers are with every other atom held, along its three principal axes, and aren't lines of a spectrum. Its quartiles are those of the wavenumbers among which its kinetic energy along that axis is shared once all atoms move. Inside the host's bands these are rough, since they rest mostly on the perfect crystal's force constants, and are no sharp lines. A small v is a vacancy.", "notes": ["In the search another spin lay within about 0.1 eV, so its spin is undecided.", "The calculated moves show that the defect has a further mode above the host's bands. It has no value here, as it lies mostly on other atoms, or wasn't calculated in full."], "structure_in_r²SCAN": {"shape": "One O lies on a 4-fold site of F, with 1 F at 1.48 Å and 4 Ca at 2.37 to 2.70 Å. One F lies between the sites, with 1 O at 1.48 Å, 7 F at 2.40 to 2.93 Å and 3 Ca at 2.47 Å. Those two atoms are 1.48 Å apart.", "point_group": "C3v", "atoms_Å": {"O#1": "0.000 0.000 0.000", "F#2": "0.851 -0.853 -0.857", "Ca#3": "1.276 -1.276 1.542", "Ca#4": "-1.548 -1.270 -1.275", "Ca#5": "1.271 1.547 -1.278", "F#6": "-0.209 -2.722 0.210", "F#7": "-0.206 0.215 -2.728", "F#8": "2.725 0.214 0.201", "F#9": "2.599 -2.599 0.174", "F#10": "-0.181 -2.600 -2.610", "F#11": "2.602 0.179 -2.616", "Ca#12": "-1.565 1.566 1.553", "F#13": "2.547 -2.544 -2.548"}, "largest_force_left_eV/Å": 0.008}, "electrons_in_r²SCAN": {"net_spin_μB": 0, "least_gap_within_one_spin_at_the_k_point_eV": 4.21, "energies_of_other_net_spins_above_it_unrelaxed_eV": {"2 μB": 2.76}}, "top_of_the_host's_phonon_bands_in_r²SCAN": "440 cm⁻¹, from the force constants of a perfect cell of 120 sites. Those lack the long-range field of the longest longitudinal optical waves, which may lie higher, or in a gap. Without that field a gap among the optical bands can also close, and a mode in it then isn't listed.", "local_modes": [{"r²SCAN_wavenumber_cm⁻¹": 889, "degeneracy": 1, "lies": "102% above the host's phonon bands", "motion": "It mainly stretches F#2–O#1.", "shares_of_its_kinetic_energy": {"O#1": 0.55, "F#2": 0.45}, "moves_for_a_longest_of_1": {"O#1": "-0.58 0.58 0.58", "F#2": "0.48 -0.48 -0.48"}, "changes_of_bonds_with_those_moves": {"O#1–F#2": 1.83, "F#2–Ca#4": 0.31, "F#2–Ca#3": 0.31, "F#2–Ca#5": 0.31, "F#2–F#9": -0.45, "F#2–F#10": -0.45, "F#2–F#11": -0.45, "F#2–F#13": -0.83, "O#1–Ca#3": 0.25, "O#1–Ca#4": 0.25, "O#1–Ca#5": 0.25, "O#1–Ca#12": -1.01}, "direction_of_O#1's_move": "0° from a ⟨111⟩ direction", "isotopes_in_r²SCAN": [{"change": "¹⁸O in place of ¹⁶O at O#1", "wavenumber_cm⁻¹": 862, "shift_cm⁻¹": -27.7}], "by_method_cm⁻¹": {"r²SCAN": 889, "HSE06": 957, "PBEsol": 887, "RPBE": 849}, "methods'_range_as_%_of_their_mean": 12.1}], "light_atoms_in_r²SCAN": [{"atom": "F#2", "neighbours_Å": {"O#1": 1.478, "F#6": 2.399, "F#7": 2.4, "F#8": 2.402, "Ca#4": 2.47, "Ca#3": 2.472, "Ca#5": 2.473, "F#9": 2.677, "F#10": 2.682, "F#11": 2.688, "F#13": 2.932}, "principal_axes": [{"axis": "-0.58 0.58 0.58", "force_constant_eV/Å²": 25.9, "own_wavenumber_cm⁻¹": 608, "quartiles_cm⁻¹": [140, 260, 890]}, {"axis": "-0.25 -0.80 0.55", "force_constant_eV/Å²": 6.03, "own_wavenumber_cm⁻¹": 294, "quartiles_cm⁻¹": [230, 270, 310]}, {"axis": "0.78 0.17 0.61", "force_constant_eV/Å²": 5.99, "own_wavenumber_cm⁻¹": 293, "quartiles_cm⁻¹": [230, 260, 310]}]}, {"atom": "O#1", "neighbours_Å": {"F#2": 1.478, "Ca#3": 2.374, "Ca#4": 2.374, "Ca#5": 2.375, "Ca#12": 2.704}, "principal_axes": [{"axis": "-0.58 0.58 0.58", "force_constant_eV/Å²": 26.5, "own_wavenumber_cm⁻¹": 672, "quartiles_cm⁻¹": [160, 890, 890]}, {"axis": "0.73 0.68 0.06", "force_constant_eV/Å²": 5.0, "own_wavenumber_cm⁻¹": 292, "quartiles_cm⁻¹": [230, 310, 330]}, {"axis": "0.36 -0.46 0.81", "force_constant_eV/Å²": 4.97, "own_wavenumber_cm⁻¹": 291, "quartiles_cm⁻¹": [220, 310, 330]}]}], "bonds_by_method_Å": {"O#1–F#2": {"r²SCAN": 1.478, "HSE06": 1.449, "PBEsol": 1.472, "RPBE": 1.494}}, "host_crystal": {"primitive_cell_Å": ["2.7193 -2.7193 0.0000", "-2.7193 0.0000 -2.7193", "2.7193 2.7193 0.0000"], "supercell_matrices": {"72 sites": [[-2, -3, 0], [-2, -3, -3], [2, -1, 1]]}}, "run_times": ["r²SCAN relaxation, force constants and local modes, in VASP, in the small cell (73 atoms): 7,912 s on 16 vCPUs (AMD EPYC).", "HSE06 relaxation and displacements, in VASP, in the small cell (73 atoms): 2,615 s on 32 vCPUs (AMD EPYC).", "PBEsol relaxation and displacements, in VASP, in the small cell (73 atoms): 553 s on 16 vCPUs (Intel Xeon).", "RPBE relaxation and displacements, in VASP, in the small cell (73 atoms): 360 s on 16 vCPUs (AMD EPYC).", "r²SCAN single point at another spin, in VASP, in the small cell (73 atoms): 197 s on 16 vCPUs (Intel Xeon)."]}